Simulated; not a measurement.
{"subject": "Diffusion of Zr along the Σ11 (113)[1-10] symmetric tilt boundary of Al (fcc)", "series": ["Solutes and the host's own atoms diffusing along the Σ11 (113)[1-10] symmetric tilt boundary of Al (fcc), in which the moving element changes", "Diffusion of Zr along grain boundaries of Al (fcc), in which the boundary changes", "Diffusion of Zr along the Σ11 (113)[1-10] symmetric tilt boundary of metals, in which the host changes"], "method": "Plane-wave PAW r²SCAN, at a cutoff of 300 eV, with no spin–orbit coupling, zero-point energy, tunnelling or entropy. The periodic cell has 154 sites and one defect, 9.4 Å from its images. Its size is fixed, as are the atoms at its second boundary, 13.4 Å away. The perfect crystal's cell has 108 sites, and meshes that are about as dense. The perfect crystal's lowest form was also relaxed in r²SCAN in a cell of 256 sites. That changes its lowest energy by -0.13 eV in r²SCAN, and the segregation energies count from there. PBEsol and RPBE take r²SCAN's change. The perfect crystal's barriers are still the smaller cell's. A learned potential proposed the defect's forms and the hops between them, some of several atoms at once, within about 4.5 Å of the boundary. An optimiser of ours then relaxed on r²SCAN's forces the forms that might be lowest, and the forms and saddles of the lowest routes, aiming at 0.03 eV/Å, on 4 k-points and with a Gaussian smearing of 0.25 eV. Those runs had no spin. It passed by those of the host's hops that the potential, corrected by the case's DFT results, put about 0.3 eV or more under their route's top. Hops in which atoms pass from site to site in a ring round the cell were left out. Each relaxed hop was traced from end to end, in steps that move no atom by more than about 1 Å, so a short one may have no points but its ends and its top. No frequencies were calculated. Each energy is a single point on 24 k-points, with a search for lower electronic states, extrapolated from a smearing of 0.15 eV. There the program solves a few k-points and interpolates to the rest, and the search's trials take a coarser mesh. The other methods are such single points on r²SCAN's deciding structures, on 24 k-points, scaled to their own volume of Al: PBEsol (300 eV, lengths × 1.0048) and RPBE (300 eV, lengths × 1.0177). Lengths, charges and moments are r²SCAN's. A route is a chain of hops that carries Zr on without end, at least partly along the named direction, and its migration barrier is its highest point over that defect's lowest form. A guest and its vacancy or extra atom travel together, within about half the cell's width, so routes on which they part are left out. Each activation energy counts from the lowest state in its own cell, so where the boundary binds the mover it can have a higher one than the crystal and still carry more. An activation energy adds the cost of forming that defect from the lowest state of Zr in the same cell, with the host's atoms taken from or given to the perfect crystal.", "known_errors": "In random cases without a gap, a second search, twice as hard and on another potential, changed the easiest direction's value by 0.03 eV on average (2% of the mean value), and by over 0.1 eV in 4 of 32, and the other direction's by 0.02 eV on average (1% of the mean value), and by over 0.1 eV in 3 of 32. In tests, mostly of metals' grain boundaries, a new search in a cell of about twice the area changed the easiest direction's value by 0.15 eV on average (8% of the mean value), and by over 0.1 eV in 7 of 12, and the other direction's by 0.13 eV on average (6% of the mean value), and by over 0.1 eV in 3 of 11. One ordered boundary or interface at 0 K isn't a real one, which is more disordered and has many routes. Ti in Al still feels its images in these cells. ", "lab_check": "This sort missed its lab check, of activation energies in metals. Differences between guests in one metal were off by 0.41 eV, or 148% of their measured size. Differences between metals' self-diffusion were off by 0.50 eV, or 54% of their measured size. Most guests' measurements are of the triple product, which includes segregation, and were compared with the route's top over the guest in the perfect crystal. The median of three of our higher-energy boundaries stood for a polycrystal. Each was taken in its easiest direction, though a real polycrystal needs the harder ones too.", "clean_boundary": {"method": "r²SCAN", "crystal": "fcc", "sigma": 11, "disorientation_deg": 50.48, "energy_J_m2": 0.238, "excess_volume_A": 0.19, "work_of_separation_J_m2": 1.95, "roomiest_hole_radius_A": 2.15, "roomiest_hole_radius_in_the_bulk_A": 2.0, "repeat_in_coincidence_cells": 1, "found_by": "A search of 2,033 trials on interatomic potentials, ranked by the learned PET-MAD, varied the grains' slide, the boundary's number of atoms and its repeat, at the crystal's composition. r²SCAN relaxed the lowest candidates, and this is the lowest of those that ended soundly, or the simplest that ties with it."}, "in_the_perfect_crystal": [{"defect": "Zr on a site", "searched": {"PET-MAD": {"starts": 5, "forms": 1}, "r²SCAN": {"forms": 1}}, "forms": [{"form": "A", "Zr": {"neighbours_A": {"Al": [2.86, 2.86, 2.86, 2.86, 2.86, 2.86, 2.87, 2.87, 2.87, 2.87, 2.87, 2.87]}, "next_atom_beyond_those_A": 3.99, "Voronoi_volume_A3": 16.6, "from_the_nearest_Al_site_A": 0.0}, "over_the_lowest_form_eV": {"r²SCAN": 0.0}}], "lowest_form_over_the_lowest_state_of_Zr_here_eV": {"r²SCAN": 0.0, "PBEsol": 0.0, "RPBE": 0.0}}, {"defect": "Zr in place of Al, with one Al vacancy", "searched": {"PET-MAD": {"starts": 20, "forms": 5, "paths": 9}, "r²SCAN": {"forms": 5, "paths": 1}}, "forms": [{"form": "A", "Zr": {"neighbours_A": {"Al": [2.85, 2.86, 2.86, 2.86, 2.86, 2.86, 2.86, 2.86, 2.87, 2.88, 2.88, 2.88]}, "next_atom_beyond_those_A": 3.98, "Voronoi_volume_A3": 16.6, "from_the_nearest_Al_site_A": 0.03}, "emptiest_Al_site_before_it_was_emptied": {"neighbours_A": {"Al": [2.82, 2.82, 2.82, 2.82, 2.82, 2.82, 2.82, 2.82, 2.82, 2.82, 2.82, 2.82]}, "next_atom_beyond_those_A": 3.99, "Voronoi_volume_A3": 15.9}, "nearest_atom_to_that_site_now_A": 2.76, "Zr_to_that_A": 3.97, "over_the_lowest_form_eV": {"r²SCAN": 0.0}}, {"form": "B", "Zr": {"neighbours_A": {"Al": [2.85, 2.86, 2.86, 2.86, 2.86, 2.86, 2.87, 2.87, 2.87, 2.87, 2.88, 2.9]}, "next_atom_beyond_those_A": 3.98, "Voronoi_volume_A3": 16.7, "from_the_nearest_Al_site_A": 0.02}, "emptiest_Al_site_before_it_was_emptied": {"neighbours_A": {"Al": [2.82, 2.82, 2.82, 2.82, 2.82, 2.82, 2.82, 2.82, 2.82, 2.82, 2.82, 2.82]}, "next_atom_beyond_those_A": 3.99, "Voronoi_volume_A3": 15.9}, "nearest_atom_to_that_site_now_A": 2.73, "Zr_to_that_A": 5.63, "over_the_lowest_form_eV": {"r²SCAN": 0.04}}, {"form": "C", "Zr": {"neighbours_A": {"Al": [2.83, 2.84, 2.84, 2.85, 2.86, 2.87, 2.9, 2.9, 2.9, 2.91, 2.94]}, "next_atom_beyond_those_A": 3.75, "Voronoi_volume_A3": 18.3, "from_the_nearest_Al_site_A": 0.15}, "emptiest_Al_site_before_it_was_emptied": {"neighbours_A": {"Al": [2.82, 2.82, 2.82, 2.82, 2.82, 2.82, 2.82, 2.82, 2.82, 2.82, 2.82, 2.82]}, "next_atom_beyond_those_A": 3.99, "Voronoi_volume_A3": 15.9}, "nearest_atom_to_that_site_now_A": 2.68, "Zr_to_that_A": 2.68, "over_the_lowest_form_eV": {"r²SCAN": 0.24}}], "lowest_form_over_the_lowest_state_of_Zr_here_eV": {"r²SCAN": 0.6, "PBEsol": 0.65, "RPBE": 0.54}, "main_hops": [{"hop": 1, "between_forms": ["C", "C"], "atoms_that_move_A": [["Zr", 2.53]], "Zr_at_the_top": {"neighbours_A": {"Al": [2.71, 2.71, 2.71, 2.71, 3.07, 3.08, 3.08, 3.08]}, "next_atom_beyond_those_A": 3.64, "Voronoi_volume_A3": 20.8, "Bader_charge_e": 0.74}, "top_over_its_two_ends_eV": {"r²SCAN": [1.07, 1.07]}, "top_over_the_lowest_form_eV": {"r²SCAN": 1.31}}], "lowest_route_in_any_direction": {"hops_in_a_repeat": 5, "repeat_A": 2.83, "highest_hop": 1, "migration_barrier_eV": {"r²SCAN": 1.31, "PBEsol": 1.29, "RPBE": 1.23}}}, {"defect": "Zr as an interstitial, or on a site beside an interstitial Al atom", "not_calculated": "The learned potential put this defect's forms, and any routes that it found, over 1 eV above another's."}], "at_the_boundary": [{"defect": "Zr on a site", "searched": {"PET-MAD": {"starts": 20, "forms": 4}, "r²SCAN": {"forms": 3}}, "forms": [{"form": "A", "Zr": {"height_A": 0.0, "neighbours_A": {"Al": [2.87, 2.88, 2.89, 2.9, 2.9, 2.9, 2.9, 2.9, 2.9, 2.9, 2.91, 2.92]}, "next_atom_beyond_those_A": 4.04, "Voronoi_volume_A3": 17.5, "from_the_nearest_Al_site_A": 0.03}, "over_the_lowest_form_eV": {"r²SCAN": 0.0}}], "lowest_form_over_the_lowest_state_of_Zr_here_eV": {"r²SCAN": 0.0, "PBEsol": 0.0, "RPBE": 0.0}}, {"defect": "Zr in place of Al, with one Al vacancy", "searched": {"PET-MAD": {"starts": 103, "forms": 71, "paths": 115}, "r²SCAN": {"forms": 14, "paths": 8, "further_tops_looked_at": 1}}, "forms": [{"form": "A", "Zr": {"height_A": 0.01, "neighbours_A": {"Al": [2.86, 2.89, 2.89, 2.9, 2.9, 2.9, 2.9, 2.91, 2.91, 2.91, 2.91, 2.92]}, "next_atom_beyond_those_A": 3.97, "Voronoi_volume_A3": 17.5, "from_the_nearest_Al_site_A": 0.03, "Bader_charge_e": 0.88}, "emptiest_Al_site_before_it_was_emptied": {"height_A": 1.34, "neighbours_A": {"Al": [2.67, 2.79, 2.8, 2.8, 2.8, 2.8, 2.82, 2.82, 2.87, 2.9, 2.9]}, "next_atom_beyond_those_A": 3.89, "Voronoi_volume_A3": 16.5}, "nearest_atom_to_that_site_now_A": 2.51, "Zr_to_that_A": 4.01, "over_the_lowest_form_eV": {"r²SCAN": 0.0}}, {"form": "B", "Zr": {"height_A": 0.05, "neighbours_A": {"Al": [2.87, 2.88, 2.88, 2.88, 2.89, 2.89, 2.9, 2.9, 2.92, 2.92, 2.92, 2.93]}, "next_atom_beyond_those_A": 4.03, "Voronoi_volume_A3": 17.5, "from_the_nearest_Al_site_A": 0.06}, "emptiest_Al_site_before_it_was_emptied": {"height_A": 3.72, "neighbours_A": {"Al": [2.8, 2.8, 2.81, 2.82, 2.82, 2.82, 2.82, 2.82, 2.82, 2.84, 2.84, 2.85]}, "next_atom_beyond_those_A": 3.98, "Voronoi_volume_A3": 15.9}, "nearest_atom_to_that_site_now_A": 2.71, "Zr_to_that_A": 4.04, "over_the_lowest_form_eV": {"r²SCAN": 0.06}}, {"form": "C", "Zr": {"height_A": 0.05, "neighbours_A": {"Al": [2.86, 2.88, 2.9, 2.9, 2.91, 2.91, 2.91, 2.92, 2.92, 2.92, 2.93]}, "next_atom_beyond_those_A": 3.79, "Voronoi_volume_A3": 18.9, "from_the_nearest_Al_site_A": 0.07}, "emptiest_Al_site_before_it_was_emptied": {"height_A": 2.47, "neighbours_A": {"Al": [2.79, 2.8, 2.8, 2.82, 2.82, 2.84, 2.84, 2.84, 2.84, 2.85, 2.87, 2.87]}, "next_atom_beyond_those_A": 3.97, "Voronoi_volume_A3": 16.1}, "nearest_atom_to_that_site_now_A": 2.62, "Zr_to_that_A": 2.8, "over_the_lowest_form_eV": {"r²SCAN": 0.41}}, {"form": "D", "Zr": {"height_A": 1.23, "neighbours_A": {"Al": [2.74, 2.81, 2.82, 2.85, 2.87, 2.92, 3.01, 3.01, 3.03, 3.1, 3.23, 3.52, 3.59]}, "next_atom_beyond_those_A": 4.14, "Voronoi_volume_A3": 19.2, "from_the_nearest_Al_site_A": 0.44}, "emptiest_Al_site_before_it_was_emptied": {"height_A": 1.34, "neighbours_A": {"Al": [2.67, 2.79, 2.8, 2.8, 2.8, 2.8, 2.82, 2.82, 2.87, 2.9, 2.9]}, "next_atom_beyond_those_A": 3.89, "Voronoi_volume_A3": 16.5}, "nearest_atom_to_that_site_now_A": 2.4, "Zr_to_that_A": 2.4, "over_the_lowest_form_eV": {"r²SCAN": 0.5}}, {"form": "E", "Zr": {"height_A": 2.4, "neighbours_A": {"Al": [2.84, 2.84, 2.85, 2.86, 2.86, 2.87, 2.87, 2.88, 2.9, 2.91, 2.91]}, "next_atom_beyond_those_A": 3.78, "Voronoi_volume_A3": 18.3, "from_the_nearest_Al_site_A": 0.09}, "emptiest_Al_site_before_it_was_emptied": {"height_A": 0.0, "neighbours_A": {"Al": [2.82, 2.82, 2.87, 2.87, 2.87, 2.87, 2.87, 2.87, 2.9, 2.9, 2.9, 2.9]}, "next_atom_beyond_those_A": 4.03, "Voronoi_volume_A3": 17.0}, "nearest_atom_to_that_site_now_A": 2.78, "Zr_to_that_A": 2.79, "over_the_lowest_form_eV": {"r²SCAN": 0.64}}], "lowest_form_over_the_lowest_state_of_Zr_here_eV": {"r²SCAN": 0.62, "PBEsol": 0.68, "RPBE": 0.58}, "main_hops": [{"hop": 1, "between_forms": ["one that isn't listed", "D"], "atoms_that_move_A": [["Al", 2.29]], "Al_at_the_top": {"height_A": 0.04, "neighbours_A": {"Al": [2.66, 2.72, 2.74, 2.99, 3.05, 3.06], "Zr": [3.05]}, "next_atom_beyond_those_A": 3.41, "Voronoi_volume_A3": 21.2}, "top_over_the_lowest_form_eV": {"r²SCAN": 0.78}}, {"hop": 2, "between_forms": ["D", "D"], "atoms_that_move_A": [["Zr", 1.96]], "Zr_at_the_top": {"height_A": 1.16, "neighbours_A": {"Al": [2.74, 2.76, 2.76, 2.86, 2.86, 3.02, 3.03, 3.07, 3.09]}, "next_atom_beyond_those_A": 3.59, "Voronoi_volume_A3": 20.6}, "top_over_its_two_ends_eV": {"r²SCAN": [0.41, 0.41]}, "top_over_the_lowest_form_eV": {"r²SCAN": 0.91}}, {"hop": 3, "between_forms": ["one that isn't listed", "E"], "atoms_that_move_A": [["Al", 3.13]], "Al_at_the_top": {"height_A": 0.67, "neighbours_A": {"Al": [2.57, 2.58, 2.77, 2.77, 2.98, 2.98], "Zr": [2.71]}, "next_atom_beyond_those_A": 3.5, "Voronoi_volume_A3": 20.7}, "top_over_the_lowest_form_eV": {"r²SCAN": 1.35}}, {"hop": 4, "between_forms": ["C", "E"], "atoms_that_move_A": [["Zr", 2.72]], "Zr_at_the_top": {"height_A": 1.27, "neighbours_A": {"Al": [2.73, 2.89, 2.89, 2.93, 2.94, 3.12, 3.21, 3.24, 3.28, 3.29, 3.44]}, "next_atom_beyond_those_A": 3.52, "Voronoi_volume_A3": 21.4}, "top_over_its_two_ends_eV": {"r²SCAN": [0.98, 0.75]}, "top_over_the_lowest_form_eV": {"r²SCAN": 1.38}}, {"hop": 5, "between_forms": ["one that isn't listed", "one that isn't listed"], "atoms_that_move_A": [["Zr", 2.63]], "Zr_at_the_top": {"height_A": 0.37, "neighbours_A": {"Al": [2.63, 2.83, 2.84, 3.08, 3.09, 3.11, 3.13, 3.18, 3.19]}, "next_atom_beyond_those_A": 3.44, "Voronoi_volume_A3": 22.0}, "top_over_the_lowest_form_eV": {"r²SCAN": 1.39}}], "lowest_route_along_[1-10]": {"hops_in_a_repeat": 5, "repeat_A": {"[1-10]": 2.82, "[33-2]": 0.0}, "highest_hop": 2, "migration_barrier_eV": {"r²SCAN": 0.91, "PBEsol": 0.86, "RPBE": 0.82}}, "lowest_route_along_[33-2]": {"hops_in_a_repeat": 9, "repeat_A": {"[1-10]": 1.41, "[33-2]": 4.68}, "highest_hop": 5, "migration_barrier_eV": {"r²SCAN": 1.39, "PBEsol": 1.4, "RPBE": 1.32}}}, {"defect": "Zr as an interstitial, or on a site beside an interstitial Al atom", "not_calculated": "The learned potential put this defect's forms, and any routes that it found, over 1 eV above another's."}], "result": {"in the perfect crystal": {"carried_in_r²SCAN_by": "Zr in place of Al, with one Al vacancy", "activation_energy_eV": {"r²SCAN": 1.91, "PBEsol": 1.95, "RPBE": 1.77}}, "along [1-10]": {"carried_in_r²SCAN_by": "Zr in place of Al, with one Al vacancy", "activation_energy_eV": {"r²SCAN": 1.52, "PBEsol": 1.55, "RPBE": 1.4}}, "along [33-2]": {"carried_in_r²SCAN_by": "Zr in place of Al, with one Al vacancy", "activation_energy_eV": {"r²SCAN": 2.0, "PBEsol": 2.08, "RPBE": 1.9}}, "segregation_energy_eV_negative_if_bound": {"r²SCAN": -0.33, "PBEsol": -0.21, "RPBE": -0.2}, "easiest_top_over_the_lowest_state_in_the_perfect_crystal_eV": {"r²SCAN": 1.19, "PBEsol": 1.34, "RPBE": 1.2}, "easiest_direction_less_the_perfect_crystal_eV": {"r²SCAN": -0.39, "PBEsol": -0.4, "RPBE": -0.37}, "agreement": "The methods agree on the sign. In r²SCAN, PBEsol and RPBE the activation energy is lower along the boundary. They span 0.03 eV, or 8% of the largest.", "with_the_segregation_energy_counted": {"about": "That difference plus the segregation energy is the change in the activation energy of the flux of Zr, while it's dilute and in equilibrium with the perfect crystal. A strongly bound one soon fills its sites, and then gains less.", "easiest_direction_less_the_perfect_crystal_eV": {"r²SCAN": -0.72, "PBEsol": -0.61, "RPBE": -0.57}, "agreement": "The methods agree on the sign. In r²SCAN, PBEsol and RPBE that flux has a lower activation energy along the boundary. They span 0.15 eV, or 21% of the largest."}, "log10_rates": {"about": "The common logarithm of (kT/h) exp(−E/kT), per second, with that activation energy as E. The prefactor is assumed, and entropies and correlation are left out, so it may be off by a few powers of ten.", "at_100_C": {"easiest direction": {"r²SCAN": -7.6, "PBEsol": -8.0, "RPBE": -6.0, "spread": 2.0}, "perfect crystal": {"r²SCAN": -12.9, "PBEsol": -13.4, "RPBE": -11.0, "spread": 2.4}}, "at_400_C": {"easiest direction": {"r²SCAN": 1.8, "PBEsol": 1.5, "RPBE": 2.7, "spread": 1.2}, "perfect crystal": {"r²SCAN": -1.2, "PBEsol": -1.5, "RPBE": -0.1, "spread": 1.4}}}}, "structures": {"of": "Zr in place of Al, with one Al vacancy, at the boundary, relaxed in r²SCAN", "cell_A": [[9.8863, 4.6841, 0.0], [0.0, 9.3683, 0.0], [0.0, 0.0, 26.8784]], "boundary_at_z_A": 13.44, "symbols": "Al Al Al Al Al Al Al Al Al Al Al Al Al Al Al Al Al Al Al Al Al Al Al Al Al Al Al Al Al Al Al Al Al Al Al Al Al Al Al Al Al Al Al Al Al Al Al Al Al Al Al Al Al Al Al Al Al Al Al Al Al Al Al Al Al Al Al Al Al Al Al Al Al Al Al Al Al Al Al Al Al Al Al Al Al Al Al Al Al Al Al Al Al Al Al Al Al Al Al Al Al Al Al Al Al Al Al Al Al Al Al Al Al Al Al Al Al Al Al Al Al Al Al Al Al Al Al Al Al Al Al Al Al Al Al Al Al Al Al Al Al Al Al Al Al Al Al Al Al Al Al Al Zr", "lowest_form_A": [[2.12, 2.37, 0.0], [0.71, 0.22, 1.34], [0.71, 0.22, 25.54], [3.53, 7.05, 0.0], [2.12, 4.9, 1.34], [2.12, 4.9, 25.54], [4.94, 11.73, 0.0], [3.53, 9.59, 1.34], [3.53, 9.59, 25.54], [6.36, 7.05, 0.0], [4.94, 4.9, 1.34], [4.94, 4.9, 25.54], [7.77, 11.73, 0.0], [6.36, 9.59, 1.34], [6.36, 9.59, 25.54], [9.18, 7.05, 0.0], [7.77, 4.9, 1.34], [7.77, 4.9, 25.54], [10.59, 11.73, 0.0], [9.18, 9.59, 1.34], [9.18, 9.59, 25.54], [3.53, 2.77, 2.47], [2.12, 0.64, 3.72], [2.12, 3.2, 4.89], [0.71, 1.07, 6.12], [3.54, 3.62, 7.3], [2.13, 1.5, 8.54], [2.13, 4.04, 9.7], [0.7, 1.91, 10.94], [3.53, 4.49, 12.07], [3.55, 4.48, 14.77], [0.72, 1.9, 15.92], [2.12, 4.04, 17.18], [2.12, 1.49, 18.33], [3.54, 3.62, 19.57], [0.71, 1.06, 20.75], [2.12, 3.19, 21.98], [2.12, 0.64, 23.16], [3.53, 2.77, 24.41], [4.94, 7.46, 2.47], [3.53, 5.33, 3.71], [3.53, 7.88, 4.9], [2.12, 5.76, 6.12], [4.95, 8.31, 7.32], [3.53, 6.18, 8.54], [3.56, 8.72, 9.75], [2.12, 6.59, 10.96], [3.55, 6.99, 13.43], [4.94, 9.14, 14.61], [2.12, 6.59, 15.91], [3.56, 8.71, 17.11], [3.54, 6.18, 18.34], [4.95, 8.3, 19.55], [2.12, 5.75, 20.76], [3.53, 7.88, 21.97], [3.53, 5.33, 23.16], [4.94, 7.45, 24.41], [6.36, 12.14, 2.46], [4.94, 10.01, 3.72], [4.94, 12.56, 4.9], [3.54, 10.44, 6.13], [6.35, 12.98, 7.32], [4.95, 10.86, 8.55], [4.93, 13.43, 9.72], [3.58, 11.25, 10.96], [6.37, 13.84, 12.08], [5.01, 11.73, 13.41], [6.38, 13.83, 14.76], [3.55, 11.27, 15.92], [4.94, 13.41, 17.15], [4.96, 10.85, 18.34], [6.36, 12.98, 19.56], [3.54, 10.43, 20.75], [4.94, 12.56, 21.98], [4.94, 10.01, 23.16], [6.36, 12.14, 24.41], [7.77, 7.45, 2.46], [6.36, 5.33, 3.72], [6.36, 7.88, 4.9], [4.94, 5.75, 6.12], [7.76, 8.3, 7.33], [6.36, 6.18, 8.56], [6.34, 8.73, 9.77], [4.95, 6.67, 11.01], [7.7, 9.15, 12.1], [6.35, 6.99, 13.43], [7.76, 9.13, 14.75], [4.96, 6.6, 15.9], [6.36, 8.71, 17.12], [6.37, 6.17, 18.33], [7.77, 8.3, 19.55], [4.95, 5.75, 20.75], [6.36, 7.88, 21.97], [6.36, 5.33, 23.16], [7.77, 7.46, 24.41], [9.18, 12.14, 2.47], [7.76, 10.02, 3.72], [7.77, 12.56, 4.9], [6.36, 10.44, 6.12], [9.18, 12.98, 7.32], [7.77, 10.85, 8.54], [7.76, 13.39, 9.73], [6.36, 11.26, 10.97], [9.2, 13.82, 12.11], [7.77, 11.67, 13.42], [9.19, 13.81, 14.76], [6.36, 11.26, 15.88], [7.76, 13.39, 17.15], [7.77, 10.85, 18.33], [9.19, 12.98, 19.56], [6.36, 10.43, 20.75], [7.77, 12.56, 21.97], [7.77, 10.01, 23.16], [9.18, 12.14, 24.41], [10.59, 7.45, 2.47], [9.18, 5.33, 3.72], [9.18, 7.88, 4.9], [7.77, 5.75, 6.13], [10.59, 8.3, 7.3], [9.17, 6.16, 8.53], [9.2, 8.72, 9.72], [7.76, 6.6, 10.97], [10.57, 9.16, 12.09], [9.14, 6.99, 13.44], [10.59, 9.15, 14.78], [7.78, 6.59, 15.9], [9.2, 8.72, 17.15], [9.19, 6.16, 18.34], [10.6, 8.3, 19.57], [7.78, 5.75, 20.75], [9.18, 7.87, 21.98], [9.18, 5.33, 23.16], [10.59, 7.45, 24.41], [12.01, 12.14, 2.46], [10.59, 10.01, 3.71], [10.6, 12.57, 4.9], [9.19, 10.44, 6.12], [12.01, 13.0, 7.33], [10.6, 10.86, 8.53], [10.59, 13.4, 9.73], [9.18, 11.27, 10.97], [12.08, 13.8, 12.09], [10.59, 11.7, 13.43], [12.02, 13.8, 14.76], [9.17, 11.27, 15.89], [10.59, 13.4, 17.14], [10.6, 10.86, 18.34], [12.01, 13.0, 19.54], [9.18, 10.43, 20.75], [10.6, 12.56, 21.98], [10.59, 10.01, 23.16], [12.0, 12.14, 24.41], [2.14, 2.33, 13.42]], "top_of_the_easiest_route_A": [[2.12, 2.37, 0.0], [0.71, 0.22, 1.34], [0.71, 0.22, 25.54], [3.53, 7.05, 0.0], [2.12, 4.9, 1.34], [2.12, 4.9, 25.54], [4.94, 11.73, 0.0], [3.53, 9.59, 1.34], [3.53, 9.59, 25.54], [6.36, 7.05, 0.0], [4.94, 4.9, 1.34], [4.94, 4.9, 25.54], [7.77, 11.73, 0.0], [6.36, 9.59, 1.34], [6.36, 9.59, 25.54], [9.18, 7.05, 0.0], [7.77, 4.9, 1.34], [7.77, 4.9, 25.54], [10.59, 11.73, 0.0], [9.18, 9.59, 1.34], [9.18, 9.59, 25.54], [3.53, 2.77, 2.46], [2.12, 0.66, 3.71], [2.11, 3.21, 4.88], [0.71, 1.1, 6.13], [3.51, 3.65, 7.28], [2.12, 1.55, 8.57], [2.18, 4.09, 9.81], [0.72, 1.94, 10.99], [2.17, 2.37, 13.42], [3.54, 4.39, 14.77], [0.72, 1.88, 15.88], [2.13, 3.99, 17.15], [2.11, 1.45, 18.34], [3.54, 3.58, 19.56], [0.7, 1.04, 20.75], [2.12, 3.18, 21.98], [2.12, 0.63, 23.16], [3.53, 2.76, 24.41], [4.94, 7.46, 2.46], [3.53, 5.34, 3.71], [3.53, 7.91, 4.89], [2.11, 5.78, 6.11], [4.94, 8.34, 7.29], [3.51, 6.24, 8.47], [3.52, 8.77, 9.71], [2.17, 6.57, 11.0], [4.94, 9.08, 12.1], [3.56, 6.87, 13.39], [4.96, 8.96, 14.79], [2.15, 6.55, 15.89], [3.54, 8.67, 17.17], [3.53, 6.13, 18.36], [4.95, 8.27, 19.58], [2.12, 5.72, 20.76], [3.53, 7.85, 21.98], [3.53, 5.32, 23.16], [4.94, 7.44, 24.42], [6.36, 12.14, 2.46], [4.94, 10.03, 3.72], [4.95, 12.58, 4.89], [3.53, 10.47, 6.13], [6.38, 13.02, 7.28], [4.94, 10.87, 8.53], [4.95, 13.47, 9.53], [3.57, 11.35, 11.01], [4.95, 11.34, 13.61], [6.36, 13.76, 14.76], [3.53, 11.2, 15.96], [4.95, 13.35, 17.16], [4.95, 10.81, 18.35], [6.36, 12.95, 19.57], [3.53, 10.41, 20.75], [4.94, 12.54, 21.98], [4.94, 10.0, 23.16], [6.36, 12.13, 24.42], [7.77, 7.46, 2.47], [6.36, 5.34, 3.71], [6.36, 7.9, 4.88], [4.95, 5.78, 6.09], [7.78, 8.34, 7.31], [6.38, 6.24, 8.47], [6.37, 8.77, 9.71], [4.94, 6.7, 10.79], [7.75, 9.16, 12.11], [6.34, 6.87, 13.39], [7.77, 9.11, 14.76], [4.95, 6.52, 15.97], [6.37, 8.67, 17.17], [6.37, 6.13, 18.36], [7.78, 8.27, 19.57], [4.95, 5.72, 20.76], [6.36, 7.85, 21.98], [6.36, 5.32, 23.16], [7.77, 7.44, 24.41], [9.18, 12.14, 2.46], [7.77, 10.03, 3.71], [7.78, 12.58, 4.88], [6.36, 10.47, 6.13], [9.18, 13.02, 7.34], [7.76, 10.92, 8.56], [7.71, 13.46, 9.8], [6.32, 11.35, 11.02], [9.15, 13.85, 12.11], [7.73, 11.73, 13.42], [9.2, 13.8, 14.76], [6.37, 11.2, 15.96], [7.78, 13.36, 17.14], [7.79, 10.82, 18.34], [9.19, 12.95, 19.56], [6.36, 10.4, 20.76], [7.77, 12.54, 21.98], [7.77, 10.0, 23.16], [9.18, 12.13, 24.42], [10.59, 7.46, 2.46], [9.19, 5.34, 3.71], [9.18, 7.9, 4.9], [7.78, 5.78, 6.11], [10.59, 8.34, 7.34], [9.18, 6.19, 8.56], [9.18, 8.74, 9.74], [7.72, 6.57, 10.99], [10.61, 9.17, 12.11], [9.18, 6.99, 13.43], [10.6, 9.11, 14.77], [7.76, 6.55, 15.89], [9.19, 8.68, 17.15], [9.19, 6.13, 18.33], [10.6, 8.27, 19.56], [7.78, 5.72, 20.76], [9.18, 7.86, 21.98], [9.18, 5.32, 23.16], [10.59, 7.44, 24.41], [12.0, 12.14, 2.47], [10.58, 10.03, 3.72], [10.59, 12.59, 4.9], [9.18, 10.47, 6.14], [12.0, 13.03, 7.31], [10.59, 10.88, 8.56], [10.6, 13.42, 9.74], [9.17, 11.32, 10.99], [12.02, 13.85, 12.1], [10.61, 11.67, 13.43], [12.03, 13.8, 14.76], [9.19, 11.24, 15.88], [10.6, 13.36, 17.15], [10.6, 10.82, 18.32], [12.01, 12.95, 19.57], [9.19, 10.41, 20.75], [10.6, 12.54, 21.98], [10.59, 10.0, 23.16], [12.01, 12.13, 24.41], [4.93, 4.37, 12.28]]}, "run_times": ["search for forms and paths on the learned potential PET-MAD, 13 runs (107 to 154 atoms): 2 to 3,318 s each on 8 vCPUs (AMD EPYC, Intel Xeon).", "search for forms and paths on the learned potential PET-MAD, 2 runs (153 to 155 atoms): 1,370 to 9,800 s each on 16 vCPUs (AMD EPYC).", "force constants on the learned potential PET-MAD, from which DFT's optimiser starts, 9 runs (153 to 154 atoms): 50 to 292 s each on 8 vCPUs (AMD EPYC, Intel Xeon).", "r²SCAN relaxations of forms, paths and saddles in the DFT code, 10 runs (153 to 154 atoms): 9 to 67 s each on one H100.", "r²SCAN single point, with a search for lower electronic states, in the DFT code, 19 runs (107 to 256 atoms): 14 to 28 s each on one H100.", "PBEsol stresses of the perfect crystal, for its lattice, in the DFT code (1 atoms): 4 s on 16 vCPUs (AMD EPYC).", "PBEsol single point, with a search for lower electronic states, in the DFT code, 9 runs (107 to 154 atoms): 12 to 22 s each on one H100.", "RPBE stresses of the perfect crystal, for its lattice, in the DFT code (1 atoms): 4 s on 16 vCPUs (AMD EPYC).", "RPBE single point, with a search for lower electronic states, in the DFT code, 9 runs (107 to 154 atoms): 12 to 34 s each on one H100.", "r²SCAN single point, with a search for lower electronic states, in the DFT code (154 atoms): 111 s on 16 vCPUs (AMD EPYC).", "PBEsol single point, with a search for lower electronic states, in the DFT code (154 atoms): 78 s on 16 vCPUs (AMD EPYC).", "RPBE single point, with a search for lower electronic states, in the DFT code (154 atoms): 84 s on 16 vCPUs (AMD EPYC).", "r²SCAN relaxations of forms, paths and saddles in the DFT code, 6 runs (107 to 108 atoms): 71 to 153 s each on 8 vCPUs (AMD EPYC 9755).", "r²SCAN single point, with a search for lower electronic states, in the DFT code (108 atoms): 95 s on 8 vCPUs (AMD EPYC).", "PBEsol single point, with a search for lower electronic states, in the DFT code (108 atoms): 39 s on 8 vCPUs (AMD EPYC).", "RPBE single point, with a search for lower electronic states, in the DFT code (108 atoms): 50 s on 8 vCPUs (AMD EPYC).", "r²SCAN relaxation, 2 runs (108 to 256 atoms): 42 to 106 s each on 8 vCPUs (AMD EPYC 9755)."]}